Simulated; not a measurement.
{"material": "Pnma TiSi(110) on Fd-3m Si(100)", "family": "metals on semiconductors and insulators", "design": {"substrate": "Si", "film": "TiSi", "fit": 1}, "method": "One abrupt interface between two stoichiometric slabs in vacuum, at 0 K, with the film strained to the substrate. Indices are on the axes of each space group's standard setting. Each crystal was relaxed beforehand in r²SCAN+rVV10 in VASP. The learned potential PET-MAD ranked its faces and endings, and with D3 chose the arrangement, and but for magnetic metals and some other magnets set the film's thinning and inner displacements and each slab's far face, which DFT holds as they are. r²SCAN+rVV10 in our DFT code (PAW, 480 eV, dipole correction) relaxed up to 6 Å on each side of the interface, and the same atoms of each slab alone, for up to three pairs of endings. The values are those of the pair with the highest work of separation less the cost of its two cuts, which is the potential's less what the bare slabs gain in DFT. A further search with PET-MAD and D3 then tried the film's other turns and mirror images, with the endings that had ranked first. The best placing of each was relaxed in the same way. They're ranked against single points of the first search's leading pair on that build. Another orientation is ranked by its joined cell's energy, as far as that holds with and without the change in the bare film's. A lead of under 0.05 J/m² counts as a tie, or under 0.2 where a cell has rearranged. Band edges are those of the unstrained bulk crystals in HSE06, plus any spin–orbit shift, lined up by the atoms' potentials in each slab's middle, and followed to the interface along any field there.", "check_against_measurements": {"summary": "The barriers were compared with published measurements on 249 pairs, whatever face was measured and with a pair's two barriers related by its measured gap, and were 0.45 eV off for electrons and 0.53 for holes (root mean square), with the largest misses on wide gaps. Their differences between two substrates under one metal beat predicting none, though for electrons only narrowly without the gaps of over 5 eV, but those between two metals on one substrate didn't: they were 0.44 eV off against 0.38, though 70% of those measured at 0.2 eV or more had the right sign. The works were compared with those of 62 pairs, mostly from liquid drops on ceramics or glass and then raised by 28% (the median by which the solid metals' calculated surface energies exceed their liquids' measured surface tensions), and were 0.76 J/m² too high on average, most of all on nitrides, SiC and diamond, and their differences were worse than predicting none (1.04 against 0.54 J/m²). The dipole is unchecked. Where two metals' barriers were calculated to differ by 0.65 eV or more, the measured difference was typically a third of that, so a ranking of metals is the calculation's, and may not hold in real contacts. The 25 electron barriers that were calculated at 0.6 eV or less, with 1.5 eV or more for holes, were 0.5 eV too low on average. About a fifth of the library was added after this comparison: most of its magnets, ordered alloys and semimetals, every crystal of over 24 atoms, and those with Pr, Nd or a noble gas. Eleven electron barriers with those metals, seven of them Cr's, were then 0.77 eV off, or 0.43 without Cr on BN, which was 2.2 eV too low. Three more were stopped unfinished.", "properties": {"electron barrier": {"bar": "missed, with an error in a change of substrate of 0.63 eV, against a bar of 0.40 and 1.31 for predicting no change", "least_change_taken_as_resolved": "0.65 eV"}, "hole barrier": {"bar": "missed, with an error in a change of substrate of 0.80 eV, against a bar of 0.40 and 1.71 for predicting no change", "least_change_taken_as_resolved": "0.8 eV"}}, "failed": {"a barrier's change between two metals on one substrate": "an error of 0.44 eV, against a bar of 0.40 and 0.38 for predicting no change", "work of separation": "an error in a change of 1.04 J/m², against a bar of 0.45 and 0.54 for predicting no change"}}, "known_limit": "Against measurements of liquid metals on crystals with a gap, this method's works of separation did worse than predicting no change. They are those of ideal, clean faces, and can be many times the measured ones, above all on diamond, SiC and nitrides. Our DFT code often warns that a k-mesh, which is shifted off Γ, lacks the crystal's symmetry. For 107 bulk crystals with that warning, the HSE06 gaps were within 0.1 eV of VASP's. Its effect on the slabs is untested.", "warnings": ["Nothing tests how far the two crystals would react in time, or whether this interface could be grown. Other faces, endings or oxygen contents can give very different values."], "caution": "Some of these results are doubtful; see the notes after them.", "substrate": {"formula": "Si", "space_group": "Fd-3m", "lattice_lengths_A": [5.431, 5.431, 5.431], "face": "(100)", "cells_in_the_ending": 1, "outer_planes_before_relaxing": "Si, Si at 1.4 Å, Si at 2.7 Å", "hse06_gap_eV": 1.12, "r2scan_rvv10_gap_without_spin_orbit_coupling_eV": 0.72, "spin_orbit_coupling_included": false, "bare_ionisation_energy_eV": 5.36, "bare_electron_affinity_eV": 4.25}, "film": {"formula": "TiSi", "space_group": "Pnma", "lattice_lengths_A": [6.5, 3.627, 4.988], "face": "(110)", "cells_in_the_ending": 1, "outer_planes_before_relaxing": "Si, Ti at 0.4 Å, Ti at 0.9 Å, Si₂ at 1.4 Å (the cut goes through a plane of Si₂, and leaves it partly filled, with Si)", "on_the_relaxed_bare_face": "each element's outermost atom lies at a depth of 0.0 Å for Si and 0.6 Å for Ti", "note": "The lattice lengths are the unstrained crystal's, and the bare levels the strained film's.", "bare_work_function_eV": 4.4}, "fit": "3 cells of TiSi(110) on 8 of Si(100), with [1-10] along [011], in 118.0 Å² and 248 atoms; the film is strained by +3.2% and +2.6% in the plane and −1.1% along its normal", "values": {"electron_barrier_eV": 0.58, "hole_barrier_eV": 0.54, "work_of_separation_J_per_m2": 2.07, "shortest_distance_across_A": 2.33, "interface_dipole_eV": -0.42}, "standard_errors": {"work_of_separation_J_per_m2": 0.03, "electron_barrier_eV": 0.05, "hole_barrier_eV": 0.05, "interface_dipole_eV": 0.05, "shortest_distance_across_A": 0.01}, "definitions": {"electron_barrier_eV": "The substrate's conduction edge less the Fermi level.", "hole_barrier_eV": "The Fermi level less the substrate's valence edge.", "work_of_separation_J_per_m2": "The energy to part the interface into two relaxed slabs, with the film still strained.", "shortest_distance_across_A": "The shortest distance between an atom of the substrate and one of the film.", "interface_dipole_eV": "How far joining raises the film's levels against the substrate's, from where a common vacuum level puts them.", "standard_errors": "Rough allowances for tied endings, a field in a slab, charge in r²SCAN's bands or a semimetal's gap on the k-mesh. They aren't statistical, and leave out the method's own error."}, "search": ["the learned potential PET-MAD, with D3's dispersion, relaxed 32 placings of 2 pairs of endings in its first search and 32 more in its further one, and has a work of separation of 2.34 J/m² for the reported placing", "Si ends, before relaxing and in one cell of its face, in Si, Si at 1.4 Å, Si at 2.7 Å", "TiSi ends, before relaxing and in one cell of its face, in Si, Ti at 0.4 Å, Ti at 0.9 Å, Si₂ at 1.4 Å (the cut goes through a plane of Si₂, and leaves it partly filled, with Si)", "the far face of Si, away from the interface, is capped with hydrogen, which the count of atoms includes"], "other_endings": ["in the same functional, on the later build, with the film's [1-10] along the substrate's [01-1], which ranks 0.05 J/m² behind: electron barrier 0.47 eV, hole barrier 0.65 eV, dipole −0.32 eV and work of separation 2.02 J/m², with Si–Si nearest across (its joined cell's furthest atom, of Si, moved 1.14 Å)", "in the same DFT with TiSi ending in Ti, Si₂ at 0.6 Å, Ti at 1.1 Å, Ti at 1.6 Å, which ranks 0.08 J/m² behind: electron barrier 0.59 eV, hole barrier 0.52 eV, dipole −0.67 eV and work of separation 1.93 J/m², with a bare work function of 4.17 eV for TiSi and Si–Si nearest across (its joined cell's furthest atom, of Si, moved 0.91 Å)"], "bonding": "shortest distance across 2.33 Å (Si–Si, the film's atom first); contacts within 1.17 times their covalent radii and 0.7 Å of both atoms' shortest: Si–Si 6.8 per nm² at 2.33–2.59 Å, Ti–Si 16.1 per nm² at 2.45–2.97 Å", "structure": {"cell_A": [[7.681, 0.0, 0.0], [0.0, 15.361, 0.0], [0.0, 0.0, 50.4]], "symbols": "Si Si Si Si Si Si Si Si Si Si Si Si Si Si Si Si Si H H Si Si Si Si Si Si Si Si Si Si Si Si Si Si Si Si Si H H Si Si Si Si Si Si Si Si Si Si Si Si Si Si Si Si Si H H Si Si Si Si Si Si Si Si Si Si Si Si Si Si Si Si Si H H Si Si Si Si Si Si Si Si Si Si Si Si Si Si Si Si Si H H Si Si Si Si Si Si Si Si Si Si Si Si Si Si Si Si Si H H Si Si Si Si Si Si Si Si Si Si Si Si Si Si Si Si Si H H Si Si Si Si Si Si Si Si Si Si Si Si Si Si Si Si Si H H Si Ti Ti Si Si Ti Ti Si Si Ti Ti Si Si Ti Ti Si Si Ti Ti Si Si Ti Ti Si Si Ti Ti Si Si Ti Ti Si Si Ti Ti Si Si Ti Ti Si Si Ti Ti Si Si Ti Ti Si Si Ti Ti Si Si Ti Ti Si Si Ti Ti Si Si Ti Ti Si Si Ti Ti Si Si Ti Ti Si Si Ti Ti Si Si Ti Ti Si Si Ti Ti Si Si Ti Ti Si Si Ti Ti Si Si Ti Ti Si", "substrate_atoms": 152, "positions_from_the_learned_potential_A": [[1.92, 2.22, 8.63], [7.68, 1.9, 9.92], [0.0, 15.34, 11.28], [1.92, 0.0, 12.63], [1.92, 1.92, 13.99], [0.0, 1.92, 15.35], [0.0, 0.0, 16.7], [1.92, 0.0, 18.06], [1.92, 1.92, 19.42], [0.0, 1.92, 20.78], [0.0, 0.0, 22.13], [1.92, 0.0, 23.49], [1.92, 1.92, 24.85], [0.01, 1.95, 26.22], [0.06, 15.3, 27.48], [1.83, 0.21, 29.03], [3.95, 1.54, 30.75], [1.91, 3.69, 8.41], [1.92, 1.66, 7.26], [1.92, 6.06, 8.63], [7.68, 5.74, 9.92], [0.0, 3.82, 11.28], [1.92, 3.84, 12.63], [1.92, 5.76, 13.99], [0.0, 5.76, 15.35], [0.0, 3.84, 16.7], [1.92, 3.84, 18.06], [1.92, 5.76, 19.42], [0.0, 5.76, 20.78], [0.0, 3.84, 22.13], [1.92, 3.84, 23.49], [1.92, 5.76, 24.85], [0.02, 5.81, 26.24], [0.17, 3.89, 27.6], [2.06, 3.51, 29.05], [2.8, 5.55, 30.18], [1.91, 7.53, 8.41], [1.92, 5.5, 7.26], [1.92, 9.9, 8.63], [7.68, 9.58, 9.92], [0.0, 7.66, 11.28], [1.92, 7.68, 12.63], [1.92, 9.6, 13.99], [0.0, 9.6, 15.35], [0.0, 7.68, 16.7], [1.92, 7.68, 18.06], [1.92, 9.6, 19.42], [0.0, 9.6, 20.78], [0.0, 7.68, 22.13], [1.92, 7.68, 23.49], [1.92, 9.6, 24.85], [7.67, 9.58, 26.25], [0.0, 7.7, 27.71], [1.99, 7.68, 29.08], [2.71, 9.65, 30.62], [1.91, 11.37, 8.41], [1.92, 9.34, 7.26], [1.92, 13.74, 8.63], [7.68, 13.42, 9.92], [0.0, 11.5, 11.28], [1.92, 11.52, 12.63], [1.92, 13.44, 13.99], [0.0, 13.44, 15.35], [0.0, 11.52, 16.7], [1.92, 11.52, 18.06], [1.92, 13.44, 19.42], [0.0, 13.44, 20.78], [0.0, 11.52, 22.13], [1.92, 11.52, 23.49], [1.92, 13.44, 24.85], [0.02, 13.38, 26.18], [7.66, 11.51, 27.6], [1.96, 11.4, 28.88], [2.64, 13.44, 29.83], [1.91, 15.21, 8.41], [1.92, 13.18, 7.26], [5.76, 2.22, 8.63], [3.84, 1.9, 9.92], [3.84, 15.34, 11.28], [5.76, 0.0, 12.63], [5.76, 1.92, 13.99], [3.84, 1.92, 15.35], [3.84, 0.0, 16.7], [5.76, 0.0, 18.06], [5.76, 1.92, 19.42], [3.84, 1.92, 20.78], [3.84, 0.0, 22.13], [5.76, 0.0, 23.49], [5.76, 1.92, 24.85], [3.83, 1.96, 26.13], [3.67, 0.09, 27.45], [5.69, 15.3, 28.55], [6.07, 1.79, 29.8], [5.75, 3.69, 8.41], [5.76, 1.66, 7.26], [5.76, 6.06, 8.63], [3.84, 5.74, 9.92], [3.84, 3.82, 11.28], [5.76, 3.84, 12.63], [5.76, 5.76, 13.99], [3.84, 5.76, 15.35], [3.84, 3.84, 16.7], [5.76, 3.84, 18.06], [5.76, 5.76, 19.42], [3.84, 5.76, 20.78], [3.84, 3.84, 22.13], [5.76, 3.84, 23.49], [5.76, 5.76, 24.85], [3.83, 5.74, 26.25], [3.91, 3.78, 27.58], [5.9, 3.93, 28.88], [5.23, 5.7, 30.34], [5.75, 7.53, 8.41], [5.76, 5.5, 7.26], [5.76, 9.9, 8.63], [3.84, 9.58, 9.92], [3.84, 7.66, 11.28], [5.76, 7.68, 12.63], [5.76, 9.6, 13.99], [3.84, 9.6, 15.35], [3.84, 7.68, 16.7], [5.76, 7.68, 18.06], [5.76, 9.6, 19.42], [3.84, 9.6, 20.78], [3.84, 7.68, 22.13], [5.76, 7.68, 23.49], [5.76, 9.6, 24.85], [3.84, 9.55, 26.19], [3.84, 7.67, 27.62], [5.7, 7.72, 29.08], [5.17, 9.79, 30.31], [5.75, 11.37, 8.41], [5.76, 9.34, 7.26], [5.76, 13.74, 8.63], [3.84, 13.42, 9.92], [3.84, 11.5, 11.28], [5.76, 11.52, 12.63], [5.76, 13.44, 13.99], [3.84, 13.44, 15.35], [3.84, 11.52, 16.7], [5.76, 11.52, 18.06], [5.76, 13.44, 19.42], [3.84, 13.44, 20.78], [3.84, 11.52, 22.13], [5.76, 11.52, 23.49], [5.76, 13.44, 24.85], [3.81, 13.45, 26.19], [3.83, 11.48, 27.49], [5.68, 11.59, 28.91], [5.01, 13.6, 29.96], [5.75, 15.21, 8.41], [5.76, 13.18, 7.26], [4.71, 6.83, 43.14], [4.11, 9.43, 42.54], [6.85, 5.55, 42.03], [6.25, 8.15, 41.98], [1.76, 5.56, 41.71], [0.99, 8.09, 41.06], [3.92, 6.84, 40.66], [3.12, 9.31, 40.27], [6.44, 6.8, 39.94], [5.67, 9.42, 39.58], [0.96, 5.59, 39.14], [0.17, 8.26, 38.69], [3.47, 5.68, 38.42], [2.69, 8.13, 38.01], [5.63, 6.84, 37.55], [4.85, 9.31, 37.15], [0.49, 6.76, 36.86], [7.41, 9.41, 36.47], [2.65, 5.56, 36.02], [1.87, 8.26, 35.6], [5.15, 5.68, 35.29], [4.38, 8.15, 34.91], [7.35, 6.85, 34.46], [6.57, 9.3, 34.05], [2.21, 6.74, 33.81], [1.43, 9.41, 33.29], [4.34, 5.6, 32.82], [3.62, 8.09, 32.42], [6.93, 5.64, 32.19], [6.13, 8.02, 31.88], [1.33, 6.99, 31.53], [0.34, 9.29, 30.79], [4.71, 11.95, 43.14], [4.11, 14.55, 42.54], [6.85, 10.67, 42.03], [6.25, 13.27, 41.98], [1.76, 10.68, 41.71], [0.99, 13.21, 41.06], [3.92, 11.96, 40.66], [3.12, 14.43, 40.27], [6.44, 11.92, 39.94], [5.67, 14.54, 39.58], [0.96, 10.71, 39.14], [0.17, 13.38, 38.69], [3.47, 10.8, 38.42], [2.69, 13.25, 38.01], [5.63, 11.96, 37.55], [4.85, 14.43, 37.15], [0.49, 11.88, 36.86], [7.41, 14.53, 36.47], [2.66, 10.69, 36.0], [1.9, 13.35, 35.6], [5.17, 10.8, 35.28], [4.42, 13.27, 34.87], [7.38, 11.98, 34.46], [6.64, 14.5, 34.09], [2.25, 11.89, 33.76], [1.47, 14.53, 33.4], [4.33, 10.63, 32.82], [3.66, 13.22, 32.23], [6.86, 10.75, 32.18], [6.28, 13.2, 32.02], [1.37, 11.85, 31.43], [0.68, 14.4, 30.98], [4.71, 1.71, 43.14], [4.11, 4.31, 42.54], [6.85, 0.43, 42.03], [6.25, 3.03, 41.98], [1.76, 0.44, 41.71], [0.99, 2.97, 41.06], [3.92, 1.72, 40.66], [3.12, 4.19, 40.27], [6.44, 1.68, 39.94], [5.67, 4.3, 39.58], [0.96, 0.47, 39.14], [0.17, 3.14, 38.69], [3.47, 0.56, 38.42], [2.69, 3.01, 38.01], [5.63, 1.72, 37.55], [4.85, 4.19, 37.15], [0.49, 1.64, 36.86], [7.41, 4.29, 36.47], [2.67, 0.45, 35.99], [1.89, 3.1, 35.6], [5.19, 0.57, 35.33], [4.38, 3.01, 34.89], [7.36, 1.74, 34.41], [6.56, 4.2, 34.06], [2.2, 1.65, 33.7], [1.42, 4.29, 33.43], [4.36, 0.39, 32.98], [3.55, 3.16, 32.38], [6.83, 0.53, 32.09], [6.11, 3.1, 31.85], [1.43, 1.76, 31.19], [0.76, 4.33, 30.97]], "relaxed_positions_A": [[1.92, 2.22, 8.63], [7.68, 1.9, 9.92], [0.0, 15.34, 11.28], [1.92, 0.0, 12.63], [1.92, 1.92, 13.99], [0.0, 1.92, 15.35], [0.0, 0.0, 16.7], [1.92, 0.0, 18.06], [1.92, 1.92, 19.42], [0.0, 1.92, 20.78], [0.0, 0.0, 22.13], [1.92, 0.0, 23.49], [1.92, 1.92, 24.85], [0.0, 1.94, 26.23], [0.07, 15.3, 27.49], [1.85, 0.22, 29.04], [3.99, 1.58, 30.82], [1.91, 3.69, 8.41], [1.92, 1.66, 7.26], [1.92, 6.06, 8.63], [7.68, 5.74, 9.92], [0.0, 3.82, 11.28], [1.92, 3.84, 12.63], [1.92, 5.76, 13.99], [0.0, 5.76, 15.35], [0.0, 3.84, 16.7], [1.92, 3.84, 18.06], [1.92, 5.76, 19.42], [0.0, 5.76, 20.78], [0.0, 3.84, 22.13], [1.92, 3.84, 23.49], [1.92, 5.76, 24.85], [0.02, 5.8, 26.24], [0.15, 3.89, 27.59], [2.03, 3.48, 29.06], [2.78, 5.62, 30.12], [1.91, 7.53, 8.41], [1.92, 5.5, 7.26], [1.92, 9.9, 8.63], [7.68, 9.58, 9.92], [0.0, 7.66, 11.28], [1.92, 7.68, 12.63], [1.92, 9.6, 13.99], [0.0, 9.6, 15.35], [0.0, 7.68, 16.7], [1.92, 7.68, 18.06], [1.92, 9.6, 19.42], [0.0, 9.6, 20.78], [0.0, 7.68, 22.13], [1.92, 7.68, 23.49], [1.92, 9.6, 24.85], [7.66, 9.58, 26.25], [-0.01, 7.7, 27.7], [1.96, 7.74, 29.06], [2.73, 9.71, 30.66], [1.91, 11.37, 8.41], [1.92, 9.34, 7.26], [1.92, 13.74, 8.63], [7.68, 13.42, 9.92], [0.0, 11.5, 11.28], [1.92, 11.52, 12.63], [1.92, 13.44, 13.99], [0.0, 13.44, 15.35], [0.0, 11.52, 16.7], [1.92, 11.52, 18.06], [1.92, 13.44, 19.42], [0.0, 13.44, 20.78], [0.0, 11.52, 22.13], [1.92, 11.52, 23.49], [1.92, 13.44, 24.85], [0.02, 13.38, 26.19], [7.66, 11.5, 27.63], [1.98, 11.37, 28.88], [2.61, 13.41, 29.8], [1.91, 15.21, 8.41], [1.92, 13.18, 7.26], [5.76, 2.22, 8.63], [3.84, 1.9, 9.92], [3.84, 15.34, 11.28], [5.76, 0.0, 12.63], [5.76, 1.92, 13.99], [3.84, 1.92, 15.35], [3.84, 0.0, 16.7], [5.76, 0.0, 18.06], [5.76, 1.92, 19.42], [3.84, 1.92, 20.78], [3.84, 0.0, 22.13], [5.76, 0.0, 23.49], [5.76, 1.92, 24.85], [3.84, 1.96, 26.14], [3.69, 0.09, 27.46], [5.7, 15.31, 28.58], [6.07, 1.84, 29.8], [5.75, 3.69, 8.41], [5.76, 1.66, 7.26], [5.76, 6.06, 8.63], [3.84, 5.74, 9.92], [3.84, 3.82, 11.28], [5.76, 3.84, 12.63], [5.76, 5.76, 13.99], [3.84, 5.76, 15.35], [3.84, 3.84, 16.7], [5.76, 3.84, 18.06], [5.76, 5.76, 19.42], [3.84, 5.76, 20.78], [3.84, 3.84, 22.13], [5.76, 3.84, 23.49], [5.76, 5.76, 24.85], [3.83, 5.74, 26.26], [3.88, 3.77, 27.6], [5.88, 3.97, 28.87], [5.2, 5.72, 30.37], [5.75, 7.53, 8.41], [5.76, 5.5, 7.26], [5.76, 9.9, 8.63], [3.84, 9.58, 9.92], [3.84, 7.66, 11.28], [5.76, 7.68, 12.63], [5.76, 9.6, 13.99], [3.84, 9.6, 15.35], [3.84, 7.68, 16.7], [5.76, 7.68, 18.06], [5.76, 9.6, 19.42], [3.84, 9.6, 20.78], [3.84, 7.68, 22.13], [5.76, 7.68, 23.49], [5.76, 9.6, 24.85], [3.85, 9.56, 26.19], [3.83, 7.68, 27.62], [5.7, 7.71, 29.09], [5.15, 9.75, 30.32], [5.75, 11.37, 8.41], [5.76, 9.34, 7.26], [5.76, 13.74, 8.63], [3.84, 13.42, 9.92], [3.84, 11.5, 11.28], [5.76, 11.52, 12.63], [5.76, 13.44, 13.99], [3.84, 13.44, 15.35], [3.84, 11.52, 16.7], [5.76, 11.52, 18.06], [5.76, 13.44, 19.42], [3.84, 13.44, 20.78], [3.84, 11.52, 22.13], [5.76, 11.52, 23.49], [5.76, 13.44, 24.85], [3.81, 13.45, 26.2], [3.86, 11.49, 27.49], [5.69, 11.58, 28.96], [4.98, 13.62, 30.02], [5.75, 15.21, 8.41], [5.76, 13.18, 7.26], [4.66, 6.83, 43.23], [4.06, 9.44, 42.63], [6.81, 5.55, 42.12], [6.21, 8.16, 42.06], [1.71, 5.57, 41.8], [0.94, 8.1, 41.15], [3.88, 6.85, 40.75], [3.07, 9.32, 40.36], [6.39, 6.8, 40.03], [5.62, 9.43, 39.67], [0.91, 5.59, 39.22], [0.12, 8.26, 38.78], [3.42, 5.69, 38.51], [2.64, 8.14, 38.1], [5.58, 6.85, 37.64], [4.81, 9.32, 37.24], [0.44, 6.77, 36.95], [7.36, 9.42, 36.55], [2.62, 5.58, 36.08], [1.84, 8.26, 35.66], [5.13, 5.67, 35.37], [4.37, 8.14, 34.98], [7.31, 6.85, 34.52], [6.58, 9.32, 34.13], [2.21, 6.77, 33.85], [1.45, 9.42, 33.3], [4.38, 5.62, 32.87], [3.63, 8.11, 32.46], [6.94, 5.63, 32.22], [6.17, 8.03, 31.96], [1.3, 6.99, 31.54], [0.35, 9.35, 30.84], [4.66, 11.95, 43.23], [4.06, 14.56, 42.63], [6.81, 10.67, 42.12], [6.21, 13.28, 42.06], [1.71, 10.69, 41.8], [0.94, 13.22, 41.15], [3.88, 11.97, 40.75], [3.07, 14.44, 40.36], [6.39, 11.92, 40.03], [5.62, 14.55, 39.67], [0.91, 10.71, 39.22], [0.12, 13.38, 38.78], [3.42, 10.81, 38.51], [2.64, 13.26, 38.1], [5.58, 11.97, 37.64], [4.81, 14.44, 37.24], [0.44, 11.89, 36.95], [7.36, 14.54, 36.55], [2.63, 10.7, 36.07], [1.87, 13.35, 35.67], [5.15, 10.79, 35.36], [4.4, 13.28, 34.95], [7.36, 12.0, 34.53], [6.63, 14.51, 34.17], [2.24, 11.91, 33.82], [1.48, 14.55, 33.47], [4.33, 10.65, 32.89], [3.66, 13.21, 32.29], [6.83, 10.78, 32.22], [6.31, 13.23, 32.08], [1.37, 11.87, 31.47], [0.71, 14.4, 31.04], [4.66, 1.71, 43.23], [4.06, 4.32, 42.63], [6.81, 0.43, 42.12], [6.21, 3.04, 42.06], [1.71, 0.45, 41.8], [0.94, 2.98, 41.15], [3.88, 1.73, 40.75], [3.07, 4.2, 40.36], [6.39, 1.68, 40.03], [5.62, 4.31, 39.67], [0.91, 0.47, 39.22], [0.12, 3.14, 38.78], [3.42, 0.57, 38.51], [2.64, 3.02, 38.1], [5.58, 1.73, 37.64], [4.81, 4.2, 37.24], [0.44, 1.65, 36.95], [7.36, 4.3, 36.55], [2.62, 0.46, 36.06], [1.86, 3.09, 35.67], [5.18, 0.57, 35.41], [4.38, 3.0, 34.97], [7.36, 1.75, 34.48], [6.55, 4.21, 34.13], [2.2, 1.67, 33.76], [1.42, 4.3, 33.5], [4.37, 0.4, 33.05], [3.56, 3.2, 32.44], [6.87, 0.51, 32.19], [6.14, 3.09, 31.9], [1.43, 1.76, 31.21], [0.86, 4.33, 31.06]], "largest_force_eV_per_A": 0.03}, "notes_on_the_results": {"warnings": ["The joined cell has rearranged, moving an atom of Si in Si by 2.2 Å, and another search could end elsewhere.", "The crystals have begun to react or mix, and the values include that. These atoms have lost at least half of their shortest bonds to their own crystal, and are bonded to the other: 1 Si of Si (from Si to Si).", "Another arrangement ties with the reported one, so its values could have come first."]}, "run_times": ["structure search with the learned potential PET-MAD and D3 (248 atoms): 654 s on 16 vCPUs (AMD EPYC).", "r²SCAN+rVV10 potentials and edges of a bulk crystal in our DFT code (2 atoms): 5 s on 16 vCPUs (Intel Xeon).", "HSE06 band edges of a bulk crystal in our DFT code (2 atoms): 6 s on 16 vCPUs (Intel Xeon).", "r²SCAN+rVV10 relaxation of a slab in our DFT code, 5 runs (96 to 248 atoms): 94 to 1,638 s each on 16 vCPUs (Intel Xeon).", "r²SCAN+rVV10 single point of a slab in our DFT code, 5 runs (96 to 248 atoms): 61 to 595 s each on 16 vCPUs (Intel Xeon).", "structure search with the learned potential PET-MAD and D3 (248 atoms): 520 s on 16 vCPUs (AMD EPYC).", "r²SCAN+rVV10 single point of a slab in our DFT code, 4 runs (152 to 248 atoms): 45 to 308 s each on 16 vCPUs (AMD EPYC, Intel Xeon).", "r²SCAN+rVV10 single point of a slab in our DFT code, 2 runs (96 atoms): 85 to 128 s each on 8 vCPUs (AMD EPYC, Intel Xeon).", "potentials and band edges of a bulk crystal in our DFT code, in r²SCAN+rVV10 (2 atoms): 4 s on 16 vCPUs (AMD EPYC).", "r²SCAN+rVV10 relaxation of a slab in our DFT code (248 atoms): 285 s on 32 vCPUs (Intel Xeon).", "r²SCAN+rVV10 relaxation of a slab in our DFT code, 2 runs (96 to 152 atoms): 60 to 90 s each on 16 vCPUs (AMD EPYC).", "HSE06 band edges of Si, at listed points and over the zone, in our DFT code (2 atoms): 7 s on 16 vCPUs (AMD EPYC)."]}